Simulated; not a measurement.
{"material": "I4/m Nb₅Te₄(110) on R-3m NaHoS₂(10-14)", "family": "metals on semiconductors and insulators", "design": {"substrate": "NaHoS2", "film": "Nb5Te4", "fit": 1}, "method": "One abrupt interface between two stoichiometric slabs in vacuum, at 0 K, with the film strained to the substrate. Each crystal was relaxed beforehand in r²SCAN+rVV10 in VASP. The learned potential PET-MAD ranked its faces and endings, and with D3 chose the arrangement, and but for a ferromagnet set the film's thinning and inner displacements and each slab's far face, which DFT holds as they are. r²SCAN+rVV10 in our DFT code (PAW, 480 eV, dipole correction) relaxed up to 6 Å on each side of the interface, and the same atoms of each slab alone, for up to three pairs of endings. The values are those of the pair with the highest work of separation less what its two cuts cost in the potential. Band edges are those of the unstrained bulk crystals in HSE06, plus any spin–orbit shift from r²SCAN in VASP, lined up by the atoms' potentials in each slab's middle, and followed to the interface along any field there.", "check_against_measurements": {"summary": "The barriers were compared with published measurements on 249 pairs, whatever face was measured and with a pair's two barriers related by its measured gap, and were 0.45 eV off for electrons and 0.53 for holes (root mean square), with the largest misses on wide gaps. Their differences between two substrates under one metal beat predicting none, though for electrons only narrowly without the gaps of over 5 eV, but those between two metals on one substrate didn't: they were 0.44 eV off against 0.38, though 70% of those measured at 0.2 eV or more had the right sign. The works were compared with those of 62 pairs, mostly from liquid drops on ceramics or glass and then raised by 28% (the median by which the solid metals' calculated surface energies exceed their liquids' measured surface tensions), and were 0.76 J/m² too high on average, most of all on nitrides, SiC and diamond, and their differences were worse than predicting none (1.04 against 0.54 J/m²). The dipole is unchecked. Where two metals' barriers were calculated to differ by 0.65 eV or more, the measured difference was typically a third of that, so a ranking of metals is the calculation's, and may not hold in real contacts. The 25 electron barriers that were calculated at 0.6 eV or less, with 1.5 eV or more for holes, were 0.5 eV too low on average. About a fifth of the library was added after this comparison: most of its magnets, ordered alloys and semimetals, every crystal of over 24 atoms, and those with Pr, Nd or a noble gas. Eleven electron barriers with those metals, seven of them Cr's, were then 0.77 eV off, or 0.43 without Cr on BN, which was 2.2 eV too low. Three more were stopped unfinished.", "properties": {"electron barrier": {"bar": "missed, with an error in a change of substrate of 0.63 eV, against a bar of 0.40 and 1.31 for predicting no change", "least_change_taken_as_resolved": "0.65 eV"}, "hole barrier": {"bar": "missed, with an error in a change of substrate of 0.80 eV, against a bar of 0.40 and 1.71 for predicting no change", "least_change_taken_as_resolved": "0.8 eV"}}, "failed": {"a barrier's change between two metals on one substrate": "an error of 0.44 eV, against a bar of 0.40 and 0.38 for predicting no change", "work of separation": "an error in a change of 1.04 J/m², against a bar of 0.45 and 0.54 for predicting no change"}}, "known_limit": "Against measurements of liquid metals on crystals with a gap, this method's works of separation did worse than predicting no change. They are those of ideal, clean faces, and can be many times the measured ones, above all on diamond, SiC and nitrides. Where our DFT code holds a lanthanide's 4f shell in the core, it uses pslibrary's PAW files with an added f projector. That projector was set by agreement with VASP, so a repeat in VASP isn't wholly independent.", "warnings": ["The 4f electrons of Ho are held in the core, as for a trivalent atom.", "Nothing tests whether the two crystals would react, or whether this interface could be grown. Other faces, endings or oxygen contents can give very different values."], "substrate": {"formula": "NaHoS2", "space_group": "R-3m", "lattice_lengths_A": [3.932, 3.932, 19.651], "face": "(10-14)", "cells_in_the_ending": 1, "outer_planes_before_relaxing": "NaHoS₂, NaHoS₂ at 2.9 Å", "hse06_gap_eV": 3.11, "spin_orbit_coupling_included": true, "bare_ionisation_energy_eV": 5.76, "bare_electron_affinity_eV": 2.65}, "film": {"formula": "Nb5Te4", "space_group": "I4/m", "lattice_lengths_A": [10.336, 10.336, 3.685], "face": "(110)", "cells_in_the_ending": 1, "outer_planes_before_relaxing": "NbTe, Te at 0.9 Å, Nb at 2.0 Å, Nb at 2.5 Å", "bare_work_function_eV": 4.2}, "fit": "5 cells of Nb₅Te₄(110) on 4 of NaHoS₂(10-14), with [1-13] along [3-2-1-1], in 125.4 Å² and 202 atoms; the film is strained by −3.0% and −4.0% in the plane and +3.0% along its normal", "values": {"electron_barrier_eV": 1.0, "hole_barrier_eV": 2.11, "work_of_separation_J_per_m2": 0.37, "shortest_distance_across_A": 2.76, "interface_dipole_eV": 0.55}, "standard_errors": {}, "definitions": {"electron_barrier_eV": "The substrate's conduction edge less the Fermi level.", "hole_barrier_eV": "The Fermi level less the substrate's valence edge.", "work_of_separation_J_per_m2": "The energy to part the interface into two relaxed slabs, with the film still strained.", "shortest_distance_across_A": "The shortest distance between an atom of the substrate and one of the film.", "interface_dipole_eV": "How far joining raises the film's levels against the substrate's, from where a common vacuum level puts them."}, "search": ["the learned potential PET-MAD, with D3's dispersion, relaxed 32 placings, and has a work of separation of 0.52 J/m² for this one", "NaHoS₂ ends, before relaxing and in one cell of its face, in NaHoS₂, NaHoS₂ at 2.9 Å", "Nb₅Te₄ ends, before relaxing and in one cell of its face, in NbTe, Te at 0.9 Å, Nb at 2.0 Å, Nb at 2.5 Å", "the potential has no spin, and was given Y in place of Ho"], "other_endings": [], "bonding": "shortest distance across 2.76 Å (Nb–S, the film's atom first); contacts within 1.17 times their covalent radii and 0.7 Å of both atoms' shortest: Nb–S 0.8 per nm² at 2.76 Å, Te–Ho 1.6 per nm² at 3.10–3.12 Å, Te–Na 1.6 per nm² at 3.34–3.50 Å", "structure": {"cell_A": [[3.932, 7.97, 0.0], [-11.797, 7.97, 0.0], [0.0, 0.0, 48.0]], "symbols": "S Na Ho S S Na Ho S S Na Ho S S Na Ho S S Na Ho S S Na Ho S S Na Ho S S Na Ho S S Na Ho S S Na Ho S S Na Ho S S Na Ho S S Na Ho S S Na Ho S S Na Ho S S Na Ho S S Na Ho S S Na Ho S S Na Ho S S Na Ho S S Na Ho S S Na Ho S S Na Ho S S Na Ho S S Na Ho S S Na Ho S S Na Ho S S Na Ho S Te Nb Te Nb Nb Nb Te Nb Te Te Nb Te Nb Nb Nb Te Nb Te Te Nb Te Nb Nb Nb Te Nb Te Te Nb Te Nb Nb Nb Te Nb Te Te Nb Te Nb Nb Nb Te Nb Te Te Nb Te Nb Nb Nb Te Nb Te Te Nb Te Nb Nb Nb Te Nb Te Te Nb Te Nb Nb Nb Te Nb Te Te Nb Te Nb Nb Nb Te Nb Te Te Nb Te Nb Nb Nb Te Nb Te", "substrate_atoms": 112, "positions_from_the_learned_potential_A": [[-5.9, 14.35, 7.45], [-7.86, 12.27, 7.58], [-7.86, 8.15, 7.74], [-5.9, 10.08, 7.66], [-3.93, 8.32, 10.39], [-5.9, 14.18, 10.38], [-5.9, 10.24, 10.39], [-7.87, 12.11, 10.48], [-5.9, 10.28, 13.15], [-7.86, 8.18, 13.23], [-7.86, 12.16, 13.23], [-5.9, 14.05, 13.3], [-3.93, 12.22, 15.95], [-5.9, 10.12, 16.03], [-5.9, 14.1, 16.03], [-7.86, 8.02, 16.1], [-5.9, 14.16, 18.75], [-7.86, 12.06, 18.83], [-7.86, 8.07, 18.83], [-5.9, 9.96, 18.9], [-3.95, 8.12, 21.61], [-5.91, 14.0, 21.61], [-5.91, 10.01, 21.65], [-7.89, 11.94, 21.76], [-5.95, 10.03, 24.42], [-7.9, 7.89, 24.37], [-3.98, 11.98, 24.43], [-5.95, 13.8, 24.39], [-5.9, 6.38, 7.45], [-3.93, 12.27, 7.58], [-3.93, 8.15, 7.74], [-1.97, 10.08, 7.66], [0.0, 8.32, 10.39], [-5.9, 6.21, 10.38], [-1.97, 10.24, 10.39], [-3.93, 12.11, 10.48], [-1.97, 10.28, 13.15], [-3.93, 8.18, 13.23], [-3.93, 12.16, 13.23], [-5.9, 6.08, 13.3], [-3.93, 4.25, 15.95], [-1.97, 10.12, 16.03], [-5.9, 6.13, 16.03], [-3.93, 8.02, 16.1], [-5.9, 6.19, 18.75], [-3.93, 12.06, 18.83], [-3.93, 8.07, 18.83], [-1.97, 9.96, 18.9], [0.03, 8.11, 21.6], [-5.91, 6.04, 21.56], [-1.96, 9.99, 21.67], [-3.91, 11.91, 21.75], [-1.9, 10.11, 24.41], [-3.92, 7.95, 24.55], [-3.89, 4.07, 24.42], [-5.93, 5.79, 25.12], [1.97, 6.38, 7.45], [0.0, 4.3, 7.58], [0.0, 0.18, 7.74], [-9.83, 10.08, 7.66], [-7.86, 8.32, 10.39], [1.96, 6.21, 10.38], [-9.83, 10.24, 10.39], [-0.0, 4.14, 10.48], [-9.83, 10.28, 13.15], [0.0, 0.21, 13.23], [0.0, 4.19, 13.23], [1.97, 6.08, 13.3], [-7.86, 12.22, 15.95], [-9.83, 10.12, 16.03], [1.97, 6.13, 16.03], [0.0, 0.05, 16.1], [1.97, 6.19, 18.75], [0.0, 4.09, 18.83], [0.0, 0.1, 18.83], [-9.83, 9.96, 18.9], [-7.85, 8.11, 21.57], [1.98, 6.04, 21.51], [-9.84, 10.02, 21.62], [0.01, 3.98, 21.7], [-9.83, 10.1, 24.27], [-7.85, 15.92, 24.55], [-7.85, 11.94, 24.48], [1.98, 5.69, 25.43], [-1.96, 6.38, 7.45], [-3.93, 4.3, 7.58], [0.0, 8.15, 7.74], [-1.97, 2.11, 7.66], [0.0, 0.34, 10.39], [-1.97, 6.21, 10.38], [-1.97, 2.27, 10.39], [-3.93, 4.14, 10.48], [-1.97, 2.31, 13.15], [0.0, 8.18, 13.23], [-3.93, 4.19, 13.23], [-1.97, 6.08, 13.3], [-0.0, 4.25, 15.95], [-1.97, 2.15, 16.03], [-1.97, 6.13, 16.03], [0.0, 8.02, 16.1], [-1.97, 6.19, 18.75], [-3.93, 4.09, 18.83], [-0.0, 8.07, 18.83], [-1.97, 1.99, 18.9], [-0.02, 0.15, 21.6], [-1.97, 6.04, 21.6], [-1.96, 2.05, 21.65], [-3.96, 3.97, 21.75], [-1.97, 2.12, 24.4], [-0.04, 7.99, 24.48], [-0.03, 4.03, 24.38], [-1.97, 5.89, 24.38], [-8.14, 12.61, 40.55], [-7.54, 6.96, 39.57], [-10.26, 7.59, 39.33], [-8.63, 14.36, 38.21], [-9.83, 11.78, 37.39], [-5.46, 14.01, 37.08], [-7.65, 12.86, 35.92], [1.6, 5.61, 35.15], [-9.76, 7.84, 34.91], [2.76, 6.16, 32.68], [-8.6, 8.38, 32.43], [-5.65, 13.86, 31.75], [-7.79, 12.68, 30.54], [-9.07, 10.26, 30.09], [-10.08, 7.68, 29.63], [-8.31, 14.5, 28.48], [-9.63, 12.2, 27.82], [-8.91, 6.23, 27.48], [2.08, 7.83, 40.55], [-9.12, 10.14, 39.57], [-0.03, 2.81, 39.33], [-2.34, 1.61, 38.21], [0.4, 7.0, 37.39], [-10.96, 9.23, 37.08], [2.57, 8.08, 35.92], [0.02, 8.8, 35.15], [0.47, 3.05, 34.91], [1.19, 9.35, 32.68], [1.63, 3.6, 32.43], [-11.18, 9.1, 31.78], [2.34, 8.04, 30.54], [1.25, 5.38, 30.17], [-0.09, 2.8, 29.57], [-2.27, 1.55, 28.16], [0.86, 6.78, 27.86], [-10.49, 9.49, 27.44], [-3.42, 3.05, 40.55], [1.11, 5.36, 39.57], [-1.61, 6.0, 39.33], [-3.91, 4.8, 38.21], [-1.18, 10.19, 37.39], [-0.74, 4.44, 37.08], [-2.93, 3.3, 35.92], [-5.48, 4.02, 35.15], [-1.11, 6.24, 34.91], [-4.32, 4.56, 32.68], [0.05, 6.79, 32.43], [-0.96, 4.3, 31.78], [-3.11, 3.1, 30.51], [-0.37, 8.55, 30.04], [-1.48, 5.93, 29.54], [-3.69, 4.86, 28.33], [-1.01, 10.44, 27.97], [-0.55, 4.42, 27.37], [-5.0, 6.24, 40.55], [-0.47, 8.55, 39.57], [-3.18, 9.18, 39.33], [-5.49, 7.99, 38.21], [-6.68, 5.41, 37.39], [-2.31, 7.63, 37.08], [-4.51, 6.49, 35.92], [-7.06, 7.21, 35.15], [-2.68, 9.43, 34.91], [-5.89, 7.75, 32.68], [-1.52, 9.98, 32.43], [-2.5, 7.51, 31.7], [-4.69, 6.37, 30.54], [-1.92, 11.8, 30.15], [-3.1, 9.26, 29.52], [-5.26, 8.02, 28.27], [-6.28, 5.42, 27.76], [-1.75, 7.79, 27.39], [-6.57, 9.43, 40.55], [-2.04, 11.74, 39.57], [-4.75, 12.37, 39.33], [-7.06, 11.18, 38.21], [-8.26, 8.6, 37.39], [-3.89, 10.82, 37.08], [-6.08, 9.67, 35.92], [-8.63, 10.4, 35.15], [-4.25, 12.62, 34.91], [-7.46, 10.94, 32.68], [-7.03, 5.19, 32.43], [-4.11, 10.67, 31.76], [-6.32, 9.56, 30.48], [-7.39, 6.88, 30.08], [-4.71, 12.27, 29.54], [-6.97, 11.29, 28.16], [-7.9, 8.71, 28.08], [-3.65, 10.97, 27.3]], "relaxed_positions_A": [[-5.9, 14.35, 7.45], [-7.86, 12.27, 7.58], [-7.86, 8.15, 7.74], [-5.9, 10.08, 7.66], [-3.93, 8.32, 10.39], [-5.9, 14.18, 10.38], [-5.9, 10.24, 10.39], [-7.87, 12.11, 10.48], [-5.9, 10.28, 13.15], [-7.86, 8.18, 13.23], [-7.86, 12.16, 13.23], [-5.9, 14.05, 13.3], [-3.93, 12.22, 15.95], [-5.9, 10.12, 16.03], [-5.9, 14.1, 16.03], [-7.86, 8.02, 16.1], [-5.9, 14.16, 18.75], [-7.86, 12.06, 18.83], [-7.86, 8.07, 18.83], [-5.9, 9.96, 18.9], [-3.95, 8.13, 21.57], [-5.89, 14.01, 21.61], [-5.89, 10.01, 21.64], [-7.86, 11.92, 21.63], [-5.97, 10.08, 24.35], [-7.9, 7.92, 24.43], [-3.96, 11.95, 24.42], [-5.88, 13.8, 24.41], [-5.9, 6.38, 7.45], [-3.93, 12.27, 7.58], [-3.93, 8.15, 7.74], [-1.97, 10.08, 7.66], [0.0, 8.32, 10.39], [-5.9, 6.21, 10.38], [-1.97, 10.24, 10.39], [-3.93, 12.11, 10.48], [-1.97, 10.28, 13.15], [-3.93, 8.18, 13.23], [-3.93, 12.16, 13.23], [-5.9, 6.08, 13.3], [-3.93, 4.25, 15.95], [-1.97, 10.12, 16.03], [-5.9, 6.13, 16.03], [-3.93, 8.02, 16.1], [-5.9, 6.19, 18.75], [-3.93, 12.06, 18.83], [-3.93, 8.07, 18.83], [-1.97, 9.96, 18.9], [0.01, 8.14, 21.54], [-5.91, 6.04, 21.58], [-1.97, 9.99, 21.65], [-3.91, 11.9, 21.73], [-1.91, 10.09, 24.33], [-3.93, 7.94, 24.59], [-3.89, 4.04, 24.35], [-5.9, 5.7, 25.18], [1.97, 6.38, 7.45], [0.0, 4.3, 7.58], [0.0, 0.18, 7.74], [-9.83, 10.08, 7.66], [-7.86, 8.32, 10.39], [1.96, 6.21, 10.38], [-9.83, 10.24, 10.39], [-0.0, 4.14, 10.48], [-9.83, 10.28, 13.15], [0.0, 0.21, 13.23], [0.0, 4.19, 13.23], [1.97, 6.08, 13.3], [-7.86, 12.22, 15.95], [-9.83, 10.12, 16.03], [1.97, 6.13, 16.03], [0.0, 0.05, 16.1], [1.97, 6.19, 18.75], [0.0, 4.09, 18.83], [0.0, 0.1, 18.83], [-9.83, 9.96, 18.9], [-7.85, 8.13, 21.55], [1.96, 6.06, 21.67], [-9.84, 10.01, 21.6], [0.0, 3.94, 21.63], [-9.8, 10.18, 24.24], [-7.86, 15.94, 24.49], [-7.86, 12.05, 24.25], [1.98, 5.86, 24.74], [-1.96, 6.38, 7.45], [-3.93, 4.3, 7.58], [0.0, 8.15, 7.74], [-1.97, 2.11, 7.66], [0.0, 0.34, 10.39], [-1.97, 6.21, 10.38], [-1.97, 2.27, 10.39], [-3.93, 4.14, 10.48], [-1.97, 2.31, 13.15], [0.0, 8.18, 13.23], [-3.93, 4.19, 13.23], [-1.97, 6.08, 13.3], [0.0, 4.25, 15.95], [-1.97, 2.15, 16.03], [-1.97, 6.13, 16.03], [0.0, 8.02, 16.1], [-1.97, 6.19, 18.75], [-3.93, 4.09, 18.83], [0.0, 8.07, 18.83], [-1.97, 1.99, 18.9], [-0.01, 0.17, 21.55], [-1.98, 6.04, 21.6], [-1.96, 2.04, 21.64], [-3.97, 3.95, 21.71], [-1.96, 2.16, 24.35], [-0.0, 7.95, 24.44], [-0.02, 4.1, 24.29], [-2.01, 5.87, 24.35], [-8.13, 12.57, 40.73], [-7.53, 6.92, 39.75], [-10.25, 7.55, 39.5], [-8.62, 14.32, 38.39], [-9.82, 11.74, 37.57], [-5.45, 13.97, 37.25], [-7.64, 12.82, 36.09], [1.61, 5.57, 35.33], [-9.75, 7.8, 35.08], [2.77, 6.12, 32.86], [-8.59, 8.34, 32.61], [-5.6, 13.85, 31.82], [-7.78, 12.7, 30.73], [-8.98, 10.19, 30.36], [-10.18, 7.7, 29.69], [-8.38, 14.36, 28.48], [-9.63, 11.82, 28.16], [-8.8, 6.25, 27.61], [2.09, 7.79, 40.73], [-9.11, 10.1, 39.75], [-0.02, 2.77, 39.5], [-2.33, 1.57, 38.39], [0.41, 6.96, 37.57], [-10.96, 9.18, 37.25], [2.58, 8.04, 36.09], [0.03, 8.76, 35.33], [0.47, 3.01, 35.08], [1.2, 9.31, 32.86], [1.64, 3.56, 32.61], [-11.17, 9.06, 31.92], [2.38, 7.93, 30.66], [1.3, 5.34, 30.36], [0.07, 2.76, 29.62], [-2.26, 1.55, 28.35], [0.75, 6.82, 28.13], [-10.68, 9.29, 27.34], [-3.41, 3.01, 40.73], [1.12, 5.32, 39.75], [-1.6, 5.96, 39.5], [-3.9, 4.76, 38.39], [-1.17, 10.15, 37.57], [-0.73, 4.4, 37.25], [-2.92, 3.26, 36.09], [-5.47, 3.98, 35.33], [-1.1, 6.2, 35.08], [-4.31, 4.52, 32.86], [0.06, 6.75, 32.61], [-0.92, 4.27, 31.87], [-3.1, 3.08, 30.67], [-0.36, 8.55, 30.2], [-1.37, 5.91, 29.62], [-3.63, 4.87, 28.5], [-1.01, 10.44, 28.13], [-0.44, 4.43, 27.35], [-4.99, 6.2, 40.73], [-0.46, 8.51, 39.75], [-3.17, 9.14, 39.5], [-5.48, 7.95, 38.39], [-6.67, 5.37, 37.57], [-2.3, 7.59, 37.25], [-4.5, 6.45, 36.09], [-7.05, 7.17, 35.33], [-2.67, 9.39, 35.08], [-5.88, 7.71, 32.86], [-1.51, 9.94, 32.61], [-2.48, 7.47, 31.79], [-4.73, 6.36, 30.68], [-1.88, 11.76, 30.32], [-3.14, 9.29, 29.63], [-5.38, 7.98, 28.38], [-6.22, 5.27, 27.89], [-1.79, 7.81, 27.45], [-6.56, 9.39, 40.73], [-2.03, 11.7, 39.75], [-4.74, 12.33, 39.5], [-7.05, 11.13, 38.39], [-8.25, 8.56, 37.57], [-3.88, 10.78, 37.25], [-6.07, 9.63, 36.09], [-8.62, 10.36, 35.33], [-4.24, 12.58, 35.08], [-7.45, 10.9, 32.86], [-7.02, 5.15, 32.61], [-4.08, 10.64, 31.92], [-6.25, 9.51, 30.67], [-7.41, 6.92, 30.2], [-4.58, 12.21, 29.67], [-6.88, 11.26, 28.45], [-8.1, 8.86, 28.19], [-3.66, 10.89, 27.33]], "largest_force_eV_per_A": 0.068}, "run_times": ["structure search with the learned potential PET-MAD and D3 (202 atoms): 274 s on 16 vCPUs (AMD EPYC).", "r²SCAN+rVV10 potentials and edges of a bulk crystal in our DFT code (4 atoms): 4 s on 16 vCPUs (AMD EPYC).", "HSE06 band edges of a bulk crystal in our DFT code (4 atoms): 23 s on 16 vCPUs (Intel Xeon).", "r²SCAN+rVV10 relaxation of a slab in our DFT code, 3 runs (90 to 202 atoms): 87 to 1,117 s each on 16 vCPUs (AMD EPYC).", "r²SCAN+rVV10 single point of a slab in our DFT code, 3 runs (90 to 202 atoms): 82 to 474 s each on 16 vCPUs (AMD EPYC, Intel Xeon)."]}